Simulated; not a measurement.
{"material": "amorphous Si₁₈Ga₁₂Te₇₀", "family": "chalcogenide glasses", "design": {"Ge": 0, "As": 0, "Sb": 0, "Si": 18, "Ga": 12, "chalcogens": {"Te": 100}}, "nominal_atomic_percent": {"Si": 18, "Ga": 12, "Te": 70.0}, "method": "One small cell of this glass, which a learned potential quenched from the melt. r²SCAN-D3 in the DFT code relaxed the atoms without spin, in a cell whose volume the potential had set, and HSE06 was run on the result. A gap lies between a cell's highest filled and lowest empty levels at Γ. The gap without tail states leaves about four orbitals per hundred atoms out of each band. The formation energy is from the elements' crystals, with no correction. The quench is many orders of magnitude faster than any real melt's, and the glass has no hydrogen or pores, so a deposited film may be denser or lighter. This composition may crystallise or unmix when it is really melted. In tests r²SCAN-D3 lowered the potential's resting cells by 20 to 75 meV/atom, so the potential's structures are approximate.", "check_against_measurements": "None of these values has been checked against measurements.", "atoms_in_the_cell": {"Ga": 10, "Si": 15, "Te": 58}, "shows_crystalline_order": false, "formation_energy_ev_per_atom": -0.046, "r2scan_gap_ev": 0.152, "r2scan_gap_without_tail_states_ev": 0.87, "hse06_gap_ev": 0.222, "hse06_gap_without_tail_states_ev": 1.145, "relaxation": {"converged": true, "steps": 18, "energy_change_ev": -2.595, "largest_force_left_ev_per_angstrom": 0.04}, "structure_from_the_learned_potential": {"cubic_cell_side_angstrom": 14.406, "positions_angstrom": {"Ga": [[2.62, 12.559, 3.41], [11.944, 9.916, 10.8], [3.351, 6.879, 10.265], [13.859, 6.117, 3.597], [9.85, 3.7, 13.991], [6.965, 13.484, 5.257], [12.372, 12.675, 13.556], [1.054, 3.525, 0.974], [8.892, 1.251, 7.708], [3.322, 9.587, 13.341]], "Si": [[12.925, 8.641, 6.612], [11.062, 9.932, 7.323], [2.122, 7.06, 1.934], [6.233, 13.816, 8.475], [7.083, 4.15, 4.965], [8.055, 6.169, 1.318], [8.492, 2.32, 5.564], [12.269, 1.909, 6.369], [0.519, 13.621, 6.26], [6.703, 5.015, 12.11], [12.57, 2.18, 12.976], [1.085, 11.309, 6.361], [0.04, 8.232, 8.38], [6.464, 5.884, 8.36], [4.521, 12.325, 11.714]], "Te": [[7.345, 3.01, 13.491], [11.264, 1.752, 0.678], [10.757, 3.321, 4.891], [11.278, 1.664, 8.645], [9.332, 9.679, 11.018], [7.833, 8.185, 2.799], [4.876, 13.064, 2.057], [4.721, 4.065, 8.046], [1.211, 10.455, 8.769], [13.926, 10.093, 4.807], [11.944, 11.725, 8.867], [1.91, 7.697, 12.287], [13.835, 3.55, 3.009], [13.188, 0.055, 11.791], [9.167, 11.993, 1.576], [1.875, 6.659, 4.418], [8.442, 12.913, 7.423], [5.746, 10.404, 12.767], [7.163, 4.055, 2.395], [10.944, 3.57, 11.618], [5.175, 0.203, 12.503], [3.23, 4.974, 1.053], [14.355, 3.965, 13.039], [12.51, 13.95, 5.522], [4.494, 1.53, 1.933], [6.406, 11.384, 3.824], [1.145, 14.142, 8.665], [10.955, 10.149, 2.615], [5.313, 7.529, 3.626], [1.799, 0.407, 4.458], [9.76, 12.379, 13.349], [5.015, 0.286, 6.46], [4.611, 3.839, 5.275], [8.221, 5.188, 10.085], [5.426, 8.047, 9.151], [2.642, 1.299, 12.38], [0.998, 2.477, 8.952], [7.256, 1.28, 9.761], [13.313, 10.315, 12.989], [4.334, 4.55, 11.315], [14.118, 7.391, 1.301], [9.126, 8.702, 8.445], [9.959, 10.824, 5.199], [13.288, 13.42, 1.509], [10.485, 5.894, 0.832], [2.192, 11.829, 12.521], [0.051, 3.193, 6.445], [0.83, 11.483, 1.77], [2.027, 0.969, 0.727], [6.786, 7.013, 13.647], [11.993, 6.675, 5.396], [8.266, 0.65, 3.687], [3.339, 10.969, 5.359], [1.729, 6.406, 8.147], [7.853, 6.191, 6.242], [3.635, 9.067, 1.605], [4.834, 11.888, 9.262], [12.848, 7.509, 10.165]]}}, "structure_relaxed_by_dft": {"cubic_cell_side_angstrom": 14.406, "positions_angstrom": {"Ga": [[2.535, 12.314, 3.629], [11.762, 10.141, 10.878], [3.292, 6.754, 10.111], [13.911, 6.06, 3.748], [10.267, 4.185, 13.218], [6.6, 13.47, 5.449], [12.417, 12.937, 13.812], [1.257, 3.41, 1.183], [8.657, 1.32, 7.737], [3.713, 9.431, 13.376]], "Si": [[12.784, 8.434, 6.681], [11.055, 9.91, 7.325], [2.091, 6.876, 2.159], [6.135, 13.886, 8.696], [7.104, 4.234, 4.628], [8.035, 6.214, 0.796], [8.364, 2.42, 5.523], [12.169, 1.761, 6.227], [0.396, 13.461, 6.36], [6.737, 4.911, 11.653], [12.873, 2.271, 12.716], [0.984, 11.145, 6.487], [14.159, 8.056, 8.578], [6.224, 5.954, 8.005], [4.841, 12.291, 12.283]], "Te": [[7.892, 3.12, 13.008], [11.39, 2.277, 0.374], [10.66, 2.934, 4.569], [11.188, 1.469, 8.515], [9.114, 10.473, 10.763], [7.84, 8.211, 2.325], [4.728, 12.656, 2.047], [4.775, 3.881, 7.715], [1.075, 10.226, 8.874], [13.892, 9.855, 4.902], [11.939, 11.813, 8.785], [2.143, 7.779, 12.182], [13.832, 3.479, 3.047], [13.299, 14.38, 11.836], [9.134, 11.362, 1.075], [1.972, 6.574, 4.656], [8.23, 13.003, 7.443], [6.171, 10.274, 13.026], [7.668, 4.034, 2.102], [11.738, 3.842, 11.073], [5.787, 0.061, 13.163], [3.351, 4.954, 1.117], [0.49, 3.73, 13.083], [12.422, 13.74, 5.504], [4.977, 1.089, 2.62], [6.394, 11.418, 3.868], [0.865, 14.17, 8.746], [11.162, 10.639, 2.796], [5.458, 7.615, 3.522], [1.778, 0.22, 4.572], [9.941, 13.749, 14.323], [4.653, 0.135, 6.766], [4.64, 3.817, 4.78], [8.155, 5.391, 9.607], [5.072, 8.067, 8.696], [3.517, 1.604, 13.072], [0.621, 2.587, 8.918], [7.227, 1.333, 9.957], [12.809, 10.472, 13.216], [4.398, 4.327, 10.753], [14.154, 7.299, 1.425], [8.88, 9.11, 8.396], [9.669, 10.436, 5.24], [13.499, 13.499, 1.781], [10.379, 6.51, 14.369], [2.556, 11.829, 13.24], [14.39, 3.021, 6.183], [0.746, 11.347, 1.91], [2.3, 0.901, 1.111], [6.266, 6.657, 13.416], [11.875, 6.494, 5.39], [7.77, 0.665, 3.732], [3.267, 10.727, 5.56], [1.277, 6.015, 8.473], [7.522, 6.465, 5.821], [3.553, 8.97, 1.723], [4.508, 12.314, 9.781], [12.48, 7.673, 10.389]]}}, "run_times": ["a learned potential's quench at 0.5 K/ps in LAMMPS, 4 melts to a run, 4 runs (400 atoms): 4,754 to 4,927 s each on 4 vCPUs (AMD EPYC).", "a learned potential's quench of 6 small cells in LAMMPS (80 atoms): 199 s on 4 vCPUs (AMD EPYC).", "r²SCAN-D3 relaxation, 6 runs (80 to 83 atoms): 362 to 751 s each on 16 vCPUs (AMD EPYC, Intel Xeon).", "r²SCAN-D3 single point, 6 runs (80 to 83 atoms): 11 to 20 s each on 16 vCPUs (AMD EPYC, Intel Xeon).", "HSE06 single point, 6 runs (80 to 83 atoms): 28 to 149 s each on 16 vCPUs (AMD EPYC, Intel Xeon)."]}